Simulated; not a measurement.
{"formula": "Y2Si3", "space_group": "Cmcm", "property": "plasma frequency and Fermi velocity", "method": {"name": "r²SCAN", "program": "The DFT code and BoltzTraP2 26.3.1", "known_error": "In our tests on 28 metals, its plasma frequencies missed the measured ones by 13% in the median and were mostly too high, most of all in the magnets Fe and FeSn, at 1.7 and 2.6 times the measured."}, "notes": ["BoltzTraP2 interpolated the bands from 1209 irreducible k-points. The sums over the Fermi surface are at 300 K, without spin–orbit coupling. The plasma frequency is Drude's, unscreened. All electrons are taken to have one mean free path λ, which isn't calculated. Correlations that make electrons heavier are left out."], "structure": {"cell": {"a": 4.154, "b": 24.51, "c": 3.934}, "sites": [["Y", "4c", 0, 0.0692, 0.25], ["Y", "4c", 0, 0.7975, 0.25], ["Si", "4c", 0, 0.3813, 0.25], ["Si", "4c", 0, 0.4755, 0.25], ["Si", "4c", 0, 0.677, 0.25]], "relaxed_in": "r²SCAN", "starting_structure": "a guess, made by putting other elements into another crystal's structure, and relaxing or resizing it with learned potentials"}, "values": {"plasma_frequency_eV": 3.39, "rms_fermi_velocity_1e5_m_per_s": 4.95, "resistivity_times_mean_free_path_1e-16_ohm_m2": 23.0, "lowest_plasma_frequency_eV": 2.67, "highest_plasma_frequency_eV": 4.42, "resistivity_times_mean_free_path_along_best_axis_1e-16_ohm_m2": 13.9, "resistivity_times_mean_free_path_along_worst_axis_1e-16_ohm_m2": 37.5}, "ground_state": {"method": "r²SCAN", "program": "dft", "energy_above_hull_meV_per_atom": 44, "magnetic_order": "none"}, "notes_on_the_results": {"notes": ["The plasma frequency is 4.42 eV along c, 2.79 along a and 2.67 along b, with a root mean square of 3.39.", "The resistivity times λ is 13.9 × 10⁻¹⁶ Ω m² along c, 31.3 along a and 37.5 along b, with a harmonic mean of 23.0."]}, "run_times": {"this_property": ["r²SCAN single point with band energies, 7 runs (10 atoms, 224 k-points): from 6 s (bands at 90 k-points) to 21 s (bands at 1,209 k-points) on 16 vCPUs (AMD EPYC), summing to 81 s.", "BoltzTraP2, band interpolation and Boltzmann transport, 4 runs (10 atoms, 6 bands): from 4 s (90 irreducible k-points) to 14 s (1,209 irreducible k-points) on 4 vCPUs (AMD EPYC), summing to 27 s.", "Together these used 23 vCPU-minutes."]}}